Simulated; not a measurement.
{"step": "CCCHCCF* → CCCHCC* + F*", "face": "θ-CuAl₂(001)", "method": "r²SCAN+rVV10 single points in two plane-wave PAW programs, our DFT code and VASP 6.6.1 (at 600 eV, mostly on its GW or hard potentials, with real-space projectors and from a rough start in RPBE), on a saddle and the minima on its two sides, as rev-vdW-DF2 made them from a learned potential's path. They share the slab of 88 atoms, the k-mesh and the smearing. Both values are without spin, so that they can be compared. rev-vdW-DF2 found no moment at the saddle, though r²SCAN may have a lower, magnetic state. The minima needn't be the lowest states of the reactants and products, and a star marks what is adsorbed. This tests the programs, and says nothing of the functional's own error.", "bonded": {"before": "C to 3 Al; C to 1 Al (×2); C to 2 Al", "top": "C to 3 Al; C to 1 Al (×2); C to 2 Al; F to 1 Al", "after": "C to 3 Al; C to 2 Al; F to 1 Al"}, "top_above_the_minimum_before_it_eV": {"our DFT code": 0.298, "VASP": 0.297, "difference": "0.001 eV, 0.3% of their mean size"}, "top_above_the_minimum_after_it_eV": {"our DFT code": 1.932, "VASP": 1.932, "difference": "0.000 eV, 0.0% of their mean size"}, "run_times": ["r²SCAN+rVV10 single point on a slab in our DFT code, with a search for lower electronic states, 3 runs (95 atoms): 192 to 247 s each on 16 vCPUs (AMD EPYC)."]}